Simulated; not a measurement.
{"title": "Native point defects in Ni2Al3", "crystal": {"formula": "Ni2Al3", "structure": "D513", "space group": "P-3m1 (164)", "r²SCAN conventional cell's edges in Å, and its angles": [4.006, 4.006, 4.866, 90.0, 90.0, 120.0]}, "method": "Plane-wave PAW DFT in our DFT code, in a periodic cell of 135 sites, at the perfect crystal's lattice at 0 K, with no spin–orbit coupling or zero-point energy. The learned potential PET-MAD proposed the starting structures, and gives none of the values. Structures and vibrations are r²SCAN's, without spin, with 0.25 eV of Gaussian smearing and k-points about 0.26 Å⁻¹ apart. Energies are single points on an interpolated mesh that is three times as fine, extrapolated from 0.15 eV of smearing to none, each with a search for lower electronic and magnetic states at 0.30 Å⁻¹. PBEsol and RPBE take those structures, scaled to their own volumes of the crystal. The smooth cutoff's middle is 480 eV in r²SCAN and 360 eV in the others. Each energy is corrected to zero pressure, by r²SCAN's stress and bulk modulus. The vibrations of 2 higher forms were run separately, in 9 minutes on an H100, and aren't among its listed runs.", "lab_check": "This method missed its lab check. The main method differed from the measured values of 12 energies of vacancies' formation and migration by 12% on average; 5 elements' activation energies of self-diffusion by 3% on average; 5 elements' diffusion coefficients at high temperatures by a factor of 6.9 on average (all too low); 7 tracers' activation energies in compounds by 27% on average (5 too high); and 4 tracers' diffusion coefficients in compounds by a factor of 110 on average (all too low). Those are in Al, Co, Cu, Mo, MoSi2, Ni2Si, Ni3Al, NiAl, TiAl and W, and we found no firm value for Ru, Rh or Ir. Only the compounds' tracers were outside our limits. Compounds were taken as exactly stoichiometric, though a slight excess of one element can move their energies by more than these misses.", "our_tests": "In r²SCAN, in five or six crystals of high symmetry, cells of over twice the size moved 24 single defects' formation energies by 2% on average (0.13 eV at most), and 10 vacancies' barriers by 2% (0.08 eV). One of those cells' 9 searches for an interstitial missed its lowest form, by 0.2 eV. Denser k-points moved such energies by under 1% on average, and prefactors by up to threefold. A second search, on another potential, repeated 20 of 20 defects' barriers, and VASP's single points differed on 13 by under 1% on average (0.04 eV at most). A search can still miss a lower form or route. ", "about": "Defects are dilute and in equilibrium, which a real film may be far from at 400 °C or less. All methods take their entropies from r²SCAN's classical harmonic vibrations, with any under 1.0 THz raised to that, and with an even thermal expansion to first order. Electrons' and spins' entropies are left out. A compound's formation energies are effective ones: the slope of the Arrhenius plot of a defect's number at 300 °C, at a fixed composition, which is about zero for the defect that holds an excess. An excess of either element is held in solution, though a real crystal may shed it as another phase. Lengths are in Å, volumes in Å³, charges in e and moments in μB. Directions have three indices. Bader charges are rough, and are left out where the program found their basins unstable.", "search": "Each unlike site's vacancy or antisite was shaken, and an extra atom was tried in the holes and as dumbbells. DFT relaxed the lowest few of each. A compound's vacancy may fall lower by taking in an atom of the other element, which isn't sought here.", "supercell": [[-6.009, -10.4079, 0.0], [-12.018, 0.0, 0.0], [0.0, 0.0, -14.5993]], "perfect crystal, in r²SCAN": {"Al": {"mean Bader charge": 1.83, "mean Bader volume": 7.0}, "Ni": {"mean Bader charge": -2.75, "mean Bader volume": 23.3}}, "sets of far-apart defects that keep the composition, eV": {"the vacancies of one formula unit": {"r²SCAN": 10.7, "PBEsol": 10.38, "RPBE": 9.15}, "one antisite of each kind": {"r²SCAN": 3.18, "PBEsol": 3.02, "RPBE": 2.79}, "Ni's vacancy and interstitial": {"r²SCAN": 1.39, "PBEsol": 1.24, "RPBE": 1.22}, "Al's vacancy and interstitial": {"r²SCAN": 3.61, "PBEsol": 3.51, "RPBE": 3.18}}, "defects": [{"defect": "Al vacancy", "stoichiometric": {"effective formation energy, eV": {"r²SCAN": 3.02, "PBEsol": 2.99, "RPBE": 2.59}, "log10 of its share of the sites at 400 °C": {"r²SCAN": -22.0, "PBEsol": -21.7, "RPBE": -18.8}}, "0.2 at.% more Al": {"effective formation energy, eV": {"r²SCAN": 3.25, "PBEsol": 3.2, "RPBE": 2.79}, "log10 of its share of the sites at 400 °C": {"r²SCAN": -22.7, "PBEsol": -22.4, "RPBE": -19.4}}, "0.2 at.% more Ni": {"effective formation energy, eV": {"r²SCAN": 2.64, "PBEsol": 2.64, "RPBE": 2.24}, "log10 of its share of the sites at 400 °C": {"r²SCAN": -20.8, "PBEsol": -20.8, "RPBE": -17.8}}, "r²SCAN relaxation volume": -4.8, "in r²SCAN": {"parts": [{"part": "Al vacancy", "site's multiplicity and symmetry": "1, -3m.", "neighbours": {"Ni": "6 at 2.39", "Al": "6 at 2.84"}, "neighbours in the perfect cell": {"Ni": "6 at 2.42", "Al": "6 at 2.88"}, "neighbours' mean Bader charges": {"Ni": -2.43, "Al": 1.74}}]}, "structure": {"elements, in order": "Al80Ni54", "positions": [[-12.018, -4.6298, -6.5789], [-10.0496, -5.8023, -8.0327], [-12.0181, -6.9386, -4.8555], [-12.0181, -4.6248, -1.7118], [-10.0142, -5.7817, -3.1546], [-12.0181, -6.9386, -0.011], [-12.0179, -4.6654, -11.4331], [-10.0185, -5.7842, -12.8868], [-8.0279, -6.9386, -9.7328], [-8.025, -4.6332, -6.582], [-6.0091, -5.7826, -8.0195], [-8.0129, -6.9385, -4.8697], [-8.0133, -4.6265, -1.7098], [-6.009, -5.7808, -3.1554], [-8.0129, -6.9388, 0.0034], [-8.0314, -4.6369, -11.4364], [-6.009, -5.778, -12.8816], [-10.023, -3.4833, -9.7327], [-10.0186, -1.1544, -6.5841], [-8.0123, -2.3127, -8.0195], [-10.0153, -3.4701, -4.8698], [-10.0162, -1.1558, -1.7111], [-8.0108, -2.3136, -3.1554], [-10.0155, -3.4699, 0.0034], [-10.0146, -1.1567, -11.4461], [-8.0084, -2.3151, -12.8816], [-3.99, -6.9386, -9.7328], [-3.9932, -4.6332, -6.582], [-13.9867, -5.802, -8.0325], [-4.0053, -6.9385, -4.8698], [-4.0048, -4.6265, -1.7098], [-14.0219, -5.7817, -3.1546], [-4.0053, -6.9388, 0.0035], [-3.9866, -4.637, -11.4364], [-14.0174, -5.7842, -12.8867], [-6.009, -3.4693, -9.7492], [-6.009, -1.1415, -6.582], [-4.0057, -2.3126, -8.0196], [-6.0091, -3.4693, -4.88], [-6.009, -1.1549, -1.7098], [-4.0072, -2.3135, -3.1554], [-6.009, -3.4693, 0.0041], [-6.0091, -1.1343, -11.4364], [-4.0096, -2.3151, -12.8816], [-8.004, 0.0138, -9.7327], [-14.0176, -8.093, -6.5788], [-12.0179, -9.2116, -8.0327], [-8.0115, 0.0006, -4.8698], [-14.0219, -8.0955, -1.7118], [-12.0181, -9.2524, -3.1546], [-8.0118, 0.0007, 0.0034], [-13.9866, -8.0753, -11.4331], [-12.018, -9.2475, -12.8868], [-1.9951, -3.4831, -9.7329], [-1.9994, -1.1544, -6.5841], [-12.018, -2.3353, -8.0292], [-2.0028, -3.4701, -4.8698], [-2.0019, -1.1558, -1.7111], [-12.018, -2.3144, -3.1566], [-2.0025, -3.4699, 0.0034], [-2.0034, -1.1566, -11.4462], [-12.018, -2.3278, -12.8837], [-4.0139, 0.0137, -9.7328], [-10.0183, -8.0931, -6.5789], [-8.031, -9.2405, -8.0292], [-4.0066, 0.0006, -4.8699], [-10.0142, -8.0955, -1.7118], [-8.0133, -9.2507, -3.1566], [-4.0064, 0.0008, 0.0034], [-10.0495, -8.0751, -11.4329], [-8.025, -9.244, -12.8837], [0.0, -0.0001, -9.7164], [-6.009, -8.0992, -6.584], [-16.0047, -9.2403, -8.0293], [0.0, 0.0, -4.8705], [-6.009, -8.0964, -1.711], [-16.0228, -9.2508, -3.1566], [-0.0001, 0.0, 0.0135], [-6.0091, -8.0947, -11.4461], [-16.0112, -9.244, -12.8837], [-12.0182, -4.6602, -9.0203], [-10.0181, -5.784, -5.5771], [-12.0181, -4.6252, -4.1546], [-10.0146, -5.7819, -0.7119], [-12.018, -4.6292, -13.8886], [-10.0449, -5.7994, -10.4457], [-8.0038, -4.621, -9.0149], [-6.0091, -5.7831, -5.5784], [-8.0114, -4.6254, -4.1541], [-6.0091, -5.7812, -0.7109], [-8.0126, -4.6262, -13.8843], [-6.009, -5.7842, -10.4436], [-10.0133, -1.1575, -9.0221], [-8.0128, -2.3124, -5.5784], [-10.0159, -1.156, -4.1555], [-8.0112, -2.3134, -0.7109], [-10.0142, -1.1569, -13.8873], [-8.0138, -2.3119, -10.4435], [-4.0141, -4.6211, -9.0149], [-14.0181, -5.7839, -5.577], [-4.0067, -4.6253, -4.1541], [-14.0216, -5.7819, -0.7118], [-4.0054, -4.6262, -13.8843], [-13.991, -5.7995, -10.4455], [-6.009, -1.1659, -9.0149], [-4.0052, -2.3124, -5.5784], [-6.009, -1.1572, -4.1541], [-4.0069, -2.3134, -0.7109], [-6.009, -1.1558, -13.8843], [-4.0043, -2.3119, -10.4436], [-13.9912, -8.0777, -9.0202], [-12.018, -9.2479, -5.5771], [-14.0215, -8.0953, -4.1546], [-12.018, -9.252, -0.7118], [-14.018, -8.0933, -13.8887], [-12.018, -9.2169, -10.4455], [-2.0047, -1.1574, -9.0221], [-12.018, -2.3136, -5.5814], [-2.0022, -1.1559, -4.1555], [-12.018, -2.3121, -0.7123], [-2.0039, -1.1569, -13.8873], [-12.018, -2.3036, -10.4508], [-10.0448, -8.0779, -9.0202], [-8.0125, -9.2512, -5.5813], [-10.0146, -8.0953, -4.1546], [-8.0114, -9.2519, -0.7123], [-10.0182, -8.0933, -13.8886], [-8.0038, -9.2562, -10.4507], [-6.009, -8.0931, -9.0221], [-16.0234, -9.2512, -5.5814], [-6.0091, -8.096, -4.1555], [-16.0247, -9.2519, -0.7123], [-6.0091, -8.0942, -13.8873], [-16.0321, -9.2562, -10.4508]]}}, {"defect": "Al vacancy", "stoichiometric": {"effective formation energy, eV": {"r²SCAN": 3.07, "PBEsol": 2.98, "RPBE": 2.68}, "log10 of its share of the sites at 400 °C": {"r²SCAN": -21.6, "PBEsol": -20.9, "RPBE": -18.7}}, "0.2 at.% more Al": {"effective formation energy, eV": {"r²SCAN": 3.3, "PBEsol": 3.2, "RPBE": 2.88}, "log10 of its share of the sites at 400 °C": {"r²SCAN": -22.4, "PBEsol": -21.6, "RPBE": -19.3}}, "0.2 at.% more Ni": {"effective formation energy, eV": {"r²SCAN": 2.69, "PBEsol": 2.63, "RPBE": 2.33}, "log10 of its share of the sites at 400 °C": {"r²SCAN": -20.4, "PBEsol": -20.0, "RPBE": -17.7}}, "r²SCAN relaxation volume": -3.3, "in r²SCAN": {"parts": [{"part": "Al vacancy", "site's multiplicity and symmetry": "2, 3m.", "neighbours": {"Ni": "1 at 2.41, 1 at 2.57, 3 at 2.59", "Al": "3 at 2.55, 3 at 2.78"}, "neighbours in the perfect cell": {"Ni": "1 at 2.42, 1 at 2.44, 3 at 2.52", "Al": "3 at 2.73, 3 at 2.88"}, "neighbours' mean Bader charges": {"Ni": -2.66, "Al": 1.77}}]}}, {"defect": "Ni vacancy", "stoichiometric": {"effective formation energy, eV": {"r²SCAN": 0.82, "PBEsol": 0.71, "RPBE": 0.69}, "log10 of its share of the sites at 400 °C": {"r²SCAN": -6.4, "PBEsol": -5.6, "RPBE": -5.4}}, "0.2 at.% more Al": {"effective formation energy, eV": {"r²SCAN": 0.48, "PBEsol": 0.39, "RPBE": 0.39}, "log10 of its share of the sites at 400 °C": {"r²SCAN": -5.2, "PBEsol": -4.6, "RPBE": -4.5}}, "0.2 at.% more Ni": {"effective formation energy, eV": {"r²SCAN": 1.39, "PBEsol": 1.24, "RPBE": 1.22}, "log10 of its share of the sites at 400 °C": {"r²SCAN": -8.1, "PBEsol": -7.0, "RPBE": -6.8}}, "r²SCAN relaxation volume": -1.8, "in r²SCAN": {"parts": [{"part": "Ni vacancy", "neighbours": {"Al": "1 at 2.34, 3 at 2.38, 1 at 2.46, 3 at 2.57", "Ni": "3 at 2.74"}, "neighbours in the perfect cell": {"Al": "4 at 2.42, 1 at 2.44, 3 at 2.52", "Ni": "3 at 2.72"}, "neighbours' mean Bader charges": {"Al": 1.65, "Ni": -3.14}}]}, "structure": {"elements, in order": "Al81Ni53", "positions": [[-12.018, -6.8878, -9.7732], [-12.018, -4.6257, -6.5641], [-9.9723, -5.8067, -8.0207], [-12.018, -6.9393, -4.8573], [-12.018, -4.6257, -1.7053], [-10.0159, -5.7815, -3.1567], [-12.018, -6.936, 0.0045], [-12.0179, -4.6257, -11.3659], [-10.0298, -5.7735, -12.8799], [-8.0002, -6.9453, -9.7344], [-8.0006, -4.6187, -6.5749], [-6.009, -5.7779, -8.0245], [-8.0151, -6.9367, -4.8736], [-8.0132, -4.6271, -1.7116], [-6.009, -5.7846, -3.1564], [-8.0128, -6.9381, 0.0034], [-8.0042, -4.6236, -11.4469], [-6.009, -5.7836, -12.8903], [-10.059, -3.4947, -9.7732], [-10.0032, -1.15, -6.5749], [-8.0146, -2.3143, -8.0248], [-10.0143, -3.4688, -4.8573], [-10.0169, -1.1568, -1.7116], [-8.012, -2.3128, -3.1543], [-10.0172, -3.4705, 0.0045], [-10.0092, -1.1506, -11.4469], [-8.0117, -2.3127, -12.887], [-4.0177, -6.9453, -9.7344], [-4.0174, -4.6187, -6.5749], [-14.0636, -5.8068, -8.0207], [-4.0029, -6.9368, -4.8736], [-4.0047, -4.6271, -1.7116], [-14.02, -5.7815, -3.1568], [-4.0052, -6.9381, 0.0034], [-4.0138, -4.6236, -11.4469], [-14.0062, -5.7735, -12.88], [-6.009, -3.4726, -9.7251], [-6.009, -1.1564, -6.5796], [-4.0034, -2.3144, -8.0248], [-6.009, -3.4683, -4.8644], [-6.009, -1.1564, -1.7116], [-4.006, -2.3128, -3.1543], [-6.009, -3.4696, 0.0003], [-6.009, -1.1564, -11.4419], [-4.0063, -2.3126, -12.887], [-8.0148, 0.0017, -9.7251], [-14.0207, -8.1084, -6.5749], [-12.018, -9.2485, -8.0248], [-8.0112, -0.0004, -4.8644], [-14.0216, -8.0931, -1.7116], [-12.018, -9.2514, -3.1543], [-8.0123, 0.0002, 0.0003], [-14.0231, -8.1028, -11.4469], [-12.018, -9.2517, -12.887], [-1.959, -3.4946, -9.7732], [-2.0147, -1.15, -6.5749], [-12.018, -2.2636, -8.0207], [-2.0037, -3.4689, -4.8573], [-2.0011, -1.1568, -1.7116], [-12.018, -2.3139, -3.1568], [-2.0008, -3.4705, 0.0045], [-2.0087, -1.1506, -11.4469], [-12.018, -2.3299, -12.8799], [-4.0031, 0.0017, -9.7251], [-10.0153, -8.1083, -6.5749], [-8.0157, -9.2536, -8.0245], [-4.0068, -0.0004, -4.8644], [-10.0143, -8.0931, -1.7116], [-8.0098, -9.2501, -3.1564], [-4.0057, 0.0003, 0.0003], [-10.0129, -8.1028, -11.4469], [-8.0107, -9.2506, -12.8903], [0.0, 0.0136, -9.7344], [-6.009, -8.095, -6.5816], [-16.0203, -9.2536, -8.0245], [0.0, -0.0036, -4.8736], [-6.009, -8.095, -1.711], [-16.0261, -9.2501, -3.1564], [0.0, -0.0009, 0.0034], [-6.009, -8.095, -11.4457], [-16.0253, -9.2506, -12.8903], [-10.0246, -5.7766, -5.5935], [-12.0179, -4.6257, -4.1429], [-10.0127, -5.7834, -0.7092], [-12.018, -4.6256, -13.879], [-9.9941, -5.7942, -10.4455], [-8.0389, -4.6206, -9.0211], [-6.009, -5.7826, -5.5792], [-8.0137, -4.6267, -4.1551], [-6.009, -5.7824, -0.713], [-8.0137, -4.625, -13.8866], [-6.009, -5.7791, -10.4445], [-10.0241, -1.1824, -9.0211], [-8.0126, -2.3132, -5.5789], [-10.0167, -1.1574, -4.1551], [-8.0121, -2.3129, -0.7129], [-10.0152, -1.1582, -13.8866], [-8.0123, -2.313, -10.4441], [-3.9789, -4.6207, -9.0211], [-14.0114, -5.7766, -5.5935], [-4.0042, -4.6267, -4.1551], [-14.0233, -5.7834, -0.7092], [-4.0043, -4.625, -13.8866], [-14.0419, -5.7941, -10.4455], [-6.009, -1.1564, -9.0181], [-4.0053, -2.3132, -5.579], [-6.009, -1.1564, -4.1536], [-4.0058, -2.3129, -0.7129], [-6.009, -1.1564, -13.8877], [-4.0056, -2.313, -10.4442], [-14.0031, -8.0741, -9.0212], [-12.018, -9.2507, -5.579], [-14.021, -8.0929, -4.1551], [-12.018, -9.2512, -0.7129], [-14.0195, -8.0938, -13.8866], [-12.018, -9.2509, -10.4441], [-1.9939, -1.1823, -9.0212], [-12.0179, -2.3239, -5.5935], [-2.0013, -1.1574, -4.1551], [-12.018, -2.3102, -0.7092], [-2.0027, -1.1582, -13.8866], [-12.0179, -2.2887, -10.4455], [-10.0329, -8.0741, -9.0211], [-8.0115, -9.2512, -5.5792], [-10.015, -8.0929, -4.1551], [-8.0117, -9.2513, -0.713], [-10.0164, -8.0938, -13.8866], [-8.0146, -9.2529, -10.4445], [-6.009, -8.095, -9.0222], [-16.0244, -9.2512, -5.5792], [-6.009, -8.095, -4.1573], [-16.0242, -9.2513, -0.713], [-6.009, -8.095, -13.8844], [-16.0213, -9.2529, -10.4445]]}}, {"defect": "Al on Ni's site", "stoichiometric": {"effective formation energy, eV": {"r²SCAN": 0.56, "PBEsol": 0.52, "RPBE": 0.51}, "log10 of its share of the sites at 400 °C": {"r²SCAN": -4.6, "PBEsol": -4.3, "RPBE": -4.2}}, "0.2 at.% more Al": {"effective formation energy, eV": {"r²SCAN": 0.0, "PBEsol": -0.01, "RPBE": 0.0}, "log10 of its share of the sites at 400 °C": {"r²SCAN": -2.7, "PBEsol": -2.7, "RPBE": -2.7}}, "0.2 at.% more Ni": {"effective formation energy, eV": {"r²SCAN": 1.51, "PBEsol": 1.4, "RPBE": 1.38}, "log10 of its share of the sites at 400 °C": {"r²SCAN": -7.5, "PBEsol": -6.7, "RPBE": -6.6}}, "r²SCAN relaxation volume": 8.8, "in r²SCAN": {"parts": [{"part": "Al on Ni's site", "neighbours": {"Al": "1 at 2.51, 4 at 2.57, 3 at 2.70", "Ni": "3 at 2.60"}}]}, "structure": {"elements, in order": "Al82Ni53", "positions": [[-12.018, -7.0654, -9.8756], [-12.018, -4.6258, -6.4937], [-9.8796, -5.8604, -7.971], [-12.018, -6.9445, -4.8486], [-12.018, -4.6257, -1.7146], [-10.0102, -5.785, -3.1497], [-12.018, -6.9403, -0.0011], [-12.0179, -4.6258, -11.581], [-9.9938, -5.7944, -12.8906], [-8.0087, -6.9405, -9.7599], [-7.9826, -4.601, -6.5622], [-6.009, -5.7931, -8.0214], [-8.0121, -6.9386, -4.8692], [-8.0115, -4.6253, -1.7085], [-6.009, -5.7855, -3.1529], [-8.0108, -6.9392, -0.0124], [-7.9806, -4.629, -11.4506], [-6.009, -5.7942, -12.8984], [-9.9052, -3.4059, -9.8757], [-9.9789, -1.1433, -6.5622], [-8.0086, -2.3109, -8.024], [-10.0099, -3.4663, -4.8486], [-10.0144, -1.1562, -1.7084], [-8.0129, -2.3134, -3.1501], [-10.0135, -3.4684, -0.0011], [-10.0022, -1.1276, -11.4506], [-8.0126, -2.3132, -12.8954], [-4.0094, -6.9405, -9.7598], [-4.0355, -4.601, -6.5622], [-14.1564, -5.8604, -7.971], [-4.006, -6.9386, -4.8692], [-4.0066, -4.6253, -1.7084], [-14.0259, -5.785, -3.1496], [-4.0072, -6.9393, -0.0124], [-4.0375, -4.629, -11.4506], [-14.0422, -5.7944, -12.8906], [-6.009, -3.475, -9.7145], [-6.009, -1.1564, -6.5748], [-4.0095, -2.3108, -8.024], [-6.009, -3.4674, -4.8445], [-6.009, -1.1564, -1.7125], [-4.0051, -2.3134, -3.1501], [-6.009, -3.4703, -0.0006], [-6.009, -1.1564, -11.4651], [-4.0054, -2.3132, -12.8954], [-8.017, 0.0028, -9.7145], [-14.0144, -8.1329, -6.5622], [-12.018, -9.2554, -8.024], [-8.0104, -0.0009, -4.8445], [-14.0209, -8.0957, -1.7084], [-12.018, -9.2504, -3.1501], [-8.0129, 0.0005, -0.0006], [-14.0396, -8.1207, -11.4507], [-12.018, -9.2507, -12.8955], [-2.1129, -3.4058, -9.8756], [-2.0391, -1.1433, -6.5622], [-12.0181, -2.1565, -7.9711], [-2.0082, -3.4663, -4.8486], [-2.0037, -1.1562, -1.7084], [-12.018, -2.3072, -3.1497], [-2.0045, -3.4684, -0.0011], [-2.0158, -1.1276, -11.4506], [-12.018, -2.2884, -12.8906], [-4.0011, 0.0028, -9.7145], [-10.0217, -8.1329, -6.5622], [-8.0025, -9.246, -8.0214], [-4.0076, -0.0009, -4.8445], [-10.0151, -8.0957, -1.7084], [-8.0091, -9.2498, -3.1529], [-4.0051, 0.0005, -0.0007], [-9.9965, -8.1206, -11.4507], [-8.0015, -9.2454, -12.8984], [0.0, 0.0039, -9.7598], [-6.0091, -8.095, -6.5734], [-16.0336, -9.246, -8.0214], [0.0, 0.0, -4.8692], [-6.009, -8.095, -1.7125], [-16.027, -9.2498, -3.1529], [0.0, 0.0014, -0.0124], [-6.009, -8.095, -11.4477], [-16.0345, -9.2454, -12.8984], [-12.0181, -4.6258, -9.0699], [-10.0152, -5.782, -5.5761], [-12.018, -4.6257, -4.1257], [-10.0132, -5.7832, -0.7117], [-12.018, -4.6257, -13.9191], [-10.0755, -5.7473, -10.3927], [-8.0111, -4.63, -9.0195], [-6.009, -5.7813, -5.5744], [-8.0129, -4.627, -4.1492], [-6.009, -5.7818, -0.7127], [-8.0123, -4.6287, -13.8826], [-6.009, -5.7839, -10.4497], [-10.0183, -1.1535, -9.0195], [-8.0081, -2.3106, -5.5748], [-10.0166, -1.1565, -4.1491], [-8.0128, -2.3133, -0.7117], [-10.0177, -1.1551, -13.8826], [-7.9682, -2.2875, -10.46], [-4.0071, -4.63, -9.0195], [-14.0209, -5.7821, -5.5761], [-4.0052, -4.627, -4.1491], [-14.0228, -5.7832, -0.7117], [-4.0058, -4.6287, -13.8826], [-13.9606, -5.7472, -10.3927], [-6.009, -1.1564, -9.0254], [-4.01, -2.3106, -5.5748], [-6.009, -1.1564, -4.1505], [-4.0053, -2.3133, -0.7116], [-6.009, -1.1564, -13.8986], [-4.0499, -2.2875, -10.46], [-14.0252, -8.0938, -9.0195], [-12.018, -9.256, -5.5748], [-14.0217, -8.0936, -4.1491], [-12.018, -9.2506, -0.7117], [-14.0235, -8.0933, -13.8826], [-12.018, -9.3021, -10.46], [-1.9997, -1.1534, -9.0195], [-12.0181, -2.3131, -5.5762], [-2.0015, -1.1565, -4.1491], [-12.018, -2.3108, -0.7117], [-2.0003, -1.1551, -13.8826], [-12.0181, -2.3823, -10.3929], [-10.0108, -8.0938, -9.0195], [-8.0127, -9.2518, -5.5744], [-10.0144, -8.0936, -4.1492], [-8.0123, -9.2516, -0.7128], [-10.0125, -8.0933, -13.8826], [-8.0105, -9.2506, -10.4497], [-6.009, -8.0951, -9.0225], [-16.0233, -9.2518, -5.5744], [-6.009, -8.095, -4.1539], [-16.0237, -9.2516, -0.7128], [-6.009, -8.095, -13.8892], [-16.0255, -9.2506, -10.4497]]}}, {"defect": "Ni on Al's site", "stoichiometric": {"effective formation energy, eV": {"r²SCAN": 2.62, "PBEsol": 2.5, "RPBE": 2.28}, "log10 of its share of the sites at 400 °C": {"r²SCAN": -18.4, "PBEsol": -17.5, "RPBE": -15.9}}, "0.2 at.% more Al": {"effective formation energy, eV": {"r²SCAN": 3.19, "PBEsol": 3.03, "RPBE": 2.8}, "log10 of its share of the sites at 400 °C": {"r²SCAN": -20.3, "PBEsol": -19.1, "RPBE": -17.4}}, "0.2 at.% more Ni": {"effective formation energy, eV": {"r²SCAN": 1.68, "PBEsol": 1.63, "RPBE": 1.41}, "log10 of its share of the sites at 400 °C": {"r²SCAN": -15.5, "PBEsol": -15.1, "RPBE": -13.5}}, "r²SCAN relaxation volume": -3.5, "in r²SCAN": {"parts": [{"part": "Ni on Al's site", "site's multiplicity and symmetry": "2, 3m.", "neighbours": {"Ni": "1 at 2.44, 1 at 2.50, 3 at 2.55", "Al": "3 at 2.57, 3 at 2.78"}, "Bader charge": -0.55, "Bader volume": 15.6}]}, "structure": {"elements, in order": "Al80Ni55", "positions": [[-12.018, -6.9426, -9.7559], [-10.1447, -5.7073, -7.9696], [-12.018, -6.8962, -4.9842], [-12.0181, -4.6257, -1.7112], [-10.03, -5.7735, -3.1513], [-12.018, -6.9371, 0.0013], [-12.018, -4.6257, -11.4608], [-10.0119, -5.784, -12.8841], [-8.0212, -6.9333, -9.7], [-8.0096, -4.6426, -6.5835], [-6.009, -5.7798, -8.0199], [-8.014, -6.9374, -4.8548], [-8.0151, -4.6281, -1.7128], [-6.009, -5.7759, -3.1568], [-8.0125, -6.9383, 0.0], [-8.0094, -4.6313, -11.439], [-6.009, -5.7831, -12.8853], [-10.0115, -3.4673, -9.756], [-10.0286, -1.1459, -6.5835], [-8.0199, -2.3174, -8.016], [-10.0517, -3.4904, -4.9841], [-10.0186, -1.1578, -1.7127], [-8.0253, -2.3205, -3.161], [-10.0164, -3.47, 0.0012], [-10.0185, -1.1514, -11.439], [-8.0138, -2.3139, -12.8856], [-3.9969, -6.9333, -9.7], [-4.0085, -4.6427, -6.5836], [-13.8914, -5.7073, -7.9696], [-4.004, -6.9374, -4.8549], [-4.003, -4.6281, -1.7128], [-14.0062, -5.7736, -3.1513], [-4.0056, -6.9383, 0.0], [-4.0087, -4.6313, -11.439], [-14.0242, -5.784, -12.8841], [-6.009, -3.4741, -9.7227], [-6.009, -1.1564, -6.5785], [-3.9982, -2.3174, -8.0161], [-6.009, -3.4693, -4.8672], [-6.009, -1.1564, -1.7197], [-3.9927, -2.3205, -3.1611], [-6.009, -3.4695, -0.0021], [-6.009, -1.1564, -11.4435], [-4.0043, -2.3139, -12.8856], [-8.0161, 0.0024, -9.7227], [-14.0369, -8.0886, -6.5835], [-12.018, -9.2424, -8.016], [-8.012, 0.0, -4.8673], [-14.0216, -8.0912, -1.7127], [-12.018, -9.2361, -3.1611], [-8.0122, 0.0001, -0.002], [-14.0272, -8.0945, -11.439], [-12.018, -9.2494, -12.8856], [-2.0065, -3.4673, -9.756], [-1.9896, -1.1458, -6.5835], [-12.018, -2.4625, -7.9696], [-1.9663, -3.4905, -4.9842], [-1.9994, -1.1579, -1.7128], [-12.018, -2.33, -3.1513], [-2.0017, -3.4701, 0.0013], [-1.9996, -1.1514, -11.439], [-12.018, -2.3092, -12.8842], [-4.0019, 0.0024, -9.7227], [-9.9991, -8.0886, -6.5835], [-8.0141, -9.2527, -8.0199], [-4.006, 0.0, -4.8672], [-10.0144, -8.0912, -1.7127], [-8.0174, -9.2545, -3.1567], [-4.0059, 0.0001, -0.002], [-10.0089, -8.0945, -11.439], [-8.0112, -9.2509, -12.8853], [-0.0001, -0.0105, -9.7001], [-6.009, -8.0951, -6.5763], [-16.0219, -9.2527, -8.0199], [0.0, -0.0023, -4.8548], [-6.009, -8.095, -1.7124], [-16.0186, -9.2545, -3.1568], [0.0, -0.0005, 0.0], [-6.0091, -8.095, -11.4369], [-16.0249, -9.2509, -12.8853], [-12.018, -4.6257, -9.0915], [-9.997, -5.7925, -5.5597], [-12.0179, -4.6257, -4.1449], [-10.0133, -5.7832, -0.7079], [-12.018, -4.6257, -13.8884], [-10.0082, -5.7861, -10.4388], [-8.0231, -4.6256, -9.0142], [-6.009, -5.7861, -5.5788], [-8.02, -4.6192, -4.1566], [-6.009, -5.7828, -0.712], [-8.0105, -4.6255, -13.8853], [-6.009, -5.7859, -10.439], [-10.0204, -1.1661, -9.0142], [-8.0163, -2.3153, -5.5788], [-10.0133, -1.1665, -4.1566], [-8.0128, -2.3133, -0.713], [-10.014, -1.1552, -13.8853], [-8.0067, -2.3098, -10.4447], [-3.995, -4.6256, -9.0142], [-14.0389, -5.7925, -5.5598], [-3.998, -4.6192, -4.1567], [-14.0229, -5.7832, -0.7079], [-4.0076, -4.6255, -13.8853], [-14.0279, -5.7861, -10.4388], [-6.009, -1.1564, -9.018], [-4.0017, -2.3154, -5.5788], [-6.009, -1.1564, -4.1561], [-4.0052, -2.3133, -0.713], [-6.009, -1.1564, -13.89], [-4.0113, -2.3098, -10.4447], [-14.0154, -8.0855, -9.0142], [-12.018, -9.2465, -5.5788], [-14.0114, -8.0914, -4.1566], [-12.018, -9.2505, -0.713], [-14.0216, -8.0965, -13.8853], [-12.018, -9.2576, -10.4446], [-1.9976, -1.1661, -9.0142], [-12.0179, -2.2924, -5.5598], [-2.0046, -1.1666, -4.1566], [-12.018, -2.3108, -0.7079], [-2.004, -1.1552, -13.8853], [-12.018, -2.305, -10.4388], [-10.0207, -8.0855, -9.0142], [-8.0086, -9.2496, -5.5787], [-10.0246, -8.0914, -4.1566], [-8.0114, -9.2511, -0.7119], [-10.0145, -8.0964, -13.8853], [-8.0088, -9.2496, -10.439], [-6.009, -8.095, -9.0169], [-16.0274, -9.2495, -5.5787], [-6.009, -8.095, -4.1519], [-16.0246, -9.2511, -0.7119], [-6.0091, -8.095, -13.885], [-16.0273, -9.2496, -10.439], [-12.018, -4.6255, -6.5879]]}}, {"defect": "Ni on Al's site", "stoichiometric": {"effective formation energy, eV": {"r²SCAN": 2.89, "PBEsol": 2.82, "RPBE": 2.59}, "log10 of its share of the sites at 400 °C": {"r²SCAN": -20.9, "PBEsol": -20.3, "RPBE": -18.6}}, "0.2 at.% more Al": {"effective formation energy, eV": {"r²SCAN": 3.46, "PBEsol": 3.35, "RPBE": 3.1}, "log10 of its share of the sites at 400 °C": {"r²SCAN": -22.8, "PBEsol": -21.9, "RPBE": -20.1}}, "0.2 at.% more Ni": {"effective formation energy, eV": {"r²SCAN": 1.95, "PBEsol": 1.95, "RPBE": 1.72}, "log10 of its share of the sites at 400 °C": {"r²SCAN": -18.0, "PBEsol": -18.0, "RPBE": -16.2}}, "r²SCAN relaxation volume": -2.7, "in r²SCAN": {"parts": [{"part": "Ni on Al's site", "site's multiplicity and symmetry": "1, -3m.", "neighbours": {"Ni": "6 at 2.43", "Al": "6 at 2.79"}, "Bader charge": -0.23, "Bader volume": 13.3}]}}, {"defect": "Al interstitial", "stoichiometric": {"effective formation energy, eV": {"r²SCAN": 0.59, "PBEsol": 0.53, "RPBE": 0.59}, "log10 of its share of the sites at 400 °C": {"r²SCAN": -4.6, "PBEsol": -4.2, "RPBE": -4.6}}, "0.2 at.% more Al": {"effective formation energy, eV": {"r²SCAN": 0.36, "PBEsol": 0.32, "RPBE": 0.39}, "log10 of its share of the sites at 400 °C": {"r²SCAN": -3.8, "PBEsol": -3.5, "RPBE": -4.0}}, "0.2 at.% more Ni": {"effective formation energy, eV": {"r²SCAN": 0.96, "PBEsol": 0.88, "RPBE": 0.94}, "log10 of its share of the sites at 400 °C": {"r²SCAN": -5.7, "PBEsol": -5.1, "RPBE": -5.5}}, "r²SCAN relaxation volume": 7.1, "in r²SCAN": {"parts": [{"part": "Al interstitial", "neighbours": {"Al": "6 at 2.58, 2 at 2.70", "Ni": "6 at 2.79"}, "Bader charge": 0.88, "Bader volume": 10.1}]}, "structure": {"elements, in order": "Al82Ni54", "positions": [[-12.018, -4.6305, -6.5736], [-9.9838, -5.7641, -8.0173], [-12.018, -6.9385, -4.8664], [-12.018, -4.5897, -1.7154], [-10.0192, -5.7845, -3.1592], [-12.018, -6.9385, -0.2696], [-12.0179, -4.4696, -11.4165], [-9.88, -5.7041, -12.9155], [-8.0134, -6.9296, -9.7203], [-8.005, -4.6216, -6.5723], [-6.009, -5.7913, -8.0181], [-8.0116, -6.9385, -4.8664], [-8.0077, -4.6232, -1.7217], [-6.009, -5.782, -3.1587], [-8.0134, -6.9474, -0.0126], [-7.9803, -4.6073, -11.4263], [-6.009, -5.7875, -12.8916], [-10.008, -3.4749, -9.7202], [-10.0151, -1.1563, -6.5741], [-8.0199, -2.3082, -8.0181], [-10.0148, -3.4689, -4.8664], [-10.0071, -1.1609, -1.7148], [-8.0119, -2.3129, -3.1587], [-10.0234, -3.466, -0.0125], [-10.0103, -1.1591, -11.4405], [-8.0168, -2.3101, -12.8916], [-4.0046, -6.9296, -9.7202], [-4.0131, -4.6216, -6.5723], [-14.0522, -5.7641, -8.0173], [-4.0065, -6.9386, -4.8664], [-4.0104, -4.6232, -1.7217], [-14.0168, -5.7845, -3.1591], [-4.0046, -6.9475, -0.0125], [-4.0378, -4.6073, -11.4263], [-14.156, -5.704, -12.9155], [-6.009, -3.4693, -9.7114], [-6.009, -1.1646, -6.5723], [-3.9981, -2.3083, -8.0181], [-6.009, -3.4693, -4.8594], [-6.009, -1.1614, -1.7217], [-4.0061, -2.3129, -3.1587], [-6.009, -3.4693, -0.0194], [-6.009, -1.1931, -11.4263], [-4.0013, -2.3101, -12.8916], [-8.0036, -0.0032, -9.7203], [-14.0168, -8.0926, -6.5736], [-12.018, -9.2875, -8.0174], [-8.0122, -0.0003, -4.8664], [-14.0521, -8.1129, -1.7154], [-12.018, -9.2466, -3.1592], [-8.019, 0.0058, -0.0126], [-14.1563, -8.173, -11.4166], [-12.018, -9.4074, -12.9156], [-2.01, -3.475, -9.7202], [-2.0029, -1.1563, -6.5741], [-12.018, -2.3078, -8.0111], [-2.0032, -3.4689, -4.8664], [-2.0109, -1.161, -1.7148], [-12.018, -2.3047, -3.1605], [-1.9946, -3.466, -0.0126], [-2.0077, -1.1591, -11.4405], [-12.018, -2.276, -12.9058], [-4.0144, -0.0032, -9.7203], [-10.0192, -8.0925, -6.5736], [-8.0077, -9.2539, -8.0111], [-4.0058, -0.0003, -4.8664], [-9.9839, -8.1129, -1.7154], [-8.005, -9.2555, -3.1605], [-3.999, 0.0057, -0.0126], [-9.8798, -8.173, -11.4165], [-7.9801, -9.2698, -12.9058], [0.0, 0.0001, -9.7134], [-6.009, -8.0951, -6.5742], [-16.0283, -9.2539, -8.0111], [0.0, 0.0001, -4.8733], [-6.009, -8.0858, -1.7148], [-16.031, -9.2554, -3.1605], [0.0, 0.0001, -0.0215], [-6.009, -8.0895, -11.4405], [-16.0559, -9.2698, -12.9058], [-12.018, -6.9385, -9.4626], [-12.0181, -6.9387, -12.1656], [-12.018, -4.6102, -9.0017], [-10.0132, -5.781, -5.5775], [-12.018, -4.6236, -4.1553], [-10.0016, -5.7743, -0.7309], [-12.018, -4.713, -13.8433], [-10.0907, -5.8257, -10.4887], [-8.0116, -4.6254, -9.0176], [-6.009, -5.7815, -5.5807], [-8.0113, -4.6253, -4.1565], [-6.009, -5.7806, -0.7128], [-7.9961, -4.6165, -13.8963], [-6.009, -5.7807, -10.4413], [-10.0163, -1.1556, -9.02], [-8.0115, -2.3131, -5.5806], [-10.0155, -1.1561, -4.1522], [-8.0107, -2.3136, -0.7128], [-10.0163, -1.1556, -13.8908], [-8.0108, -2.3135, -10.4413], [-4.0064, -4.6255, -9.0176], [-14.0229, -5.781, -5.5775], [-4.0067, -4.6253, -4.1565], [-14.0344, -5.7744, -0.7309], [-4.0219, -4.6165, -13.8963], [-13.9453, -5.8257, -10.4887], [-6.009, -1.1569, -9.0176], [-4.0065, -2.3131, -5.5807], [-6.009, -1.1572, -4.1566], [-4.0073, -2.3136, -0.7128], [-6.009, -1.1748, -13.8963], [-4.0073, -2.3135, -10.4413], [-14.0345, -8.1027, -9.0018], [-12.018, -9.2536, -5.5775], [-14.0228, -8.096, -4.1553], [-12.018, -9.2669, -0.731], [-13.9454, -8.0513, -13.8432], [-12.0179, -9.164, -10.4889], [-2.0017, -1.1556, -9.02], [-12.018, -2.312, -5.5763], [-2.0025, -1.1561, -4.1522], [-12.018, -2.3123, -0.7152], [-2.0017, -1.1557, -13.8908], [-12.018, -2.2944, -10.4358], [-10.0016, -8.1027, -9.0018], [-8.0113, -9.2518, -5.5763], [-10.0132, -8.096, -4.1553], [-8.0116, -9.2517, -0.7152], [-10.0906, -8.0513, -13.8433], [-7.9961, -9.2606, -10.4358], [-6.0091, -8.0965, -9.02], [-16.0247, -9.2518, -5.5762], [-6.009, -8.0955, -4.1522], [-16.0245, -9.2517, -0.7152], [-6.009, -8.0964, -13.8908], [-16.04, -9.2606, -10.4358]]}}, {"defect": "Ni interstitial", "stoichiometric": {"effective formation energy, eV": {"r²SCAN": 0.57, "PBEsol": 0.53, "RPBE": 0.52}, "log10 of its share of the sites at 400 °C": {"r²SCAN": -4.2, "PBEsol": -3.9, "RPBE": -3.9}}, "0.2 at.% more Al": {"effective formation energy, eV": {"r²SCAN": 0.91, "PBEsol": 0.84, "RPBE": 0.83}, "log10 of its share of the sites at 400 °C": {"r²SCAN": -5.3, "PBEsol": -4.8, "RPBE": -4.8}}, "0.2 at.% more Ni": {"effective formation energy, eV": {"r²SCAN": 0.0, "PBEsol": 0.0, "RPBE": 0.0}, "log10 of its share of the sites at 400 °C": {"r²SCAN": -2.5, "PBEsol": -2.5, "RPBE": -2.5}}, "r²SCAN relaxation volume": 2.1, "in r²SCAN": {"parts": [{"part": "Ni interstitial", "neighbours": {"Al": "6 at 2.49, 2 at 2.54", "Ni": "6 at 2.84"}, "Bader charge": -1.5, "Bader volume": 16.6}]}, "structure": {"elements, in order": "Al81Ni55", "positions": [[-12.0182, -6.9343, -9.7312], [-12.0174, -4.6254, -6.5789], [-10.015, -5.79, -8.0224], [-12.0174, -6.9386, -4.8665], [-12.0121, -4.6223, -1.7169], [-10.015, -5.7813, -3.1584], [-12.0182, -6.9429, -0.0018], [-12.0155, -4.6243, -11.4403], [-10.015, -5.7836, -12.8871], [-8.0117, -6.9343, -9.7312], [-8.0125, -4.6254, -6.5788], [-6.0183, -5.7768, -8.0186], [-8.0125, -6.9386, -4.8664], [-8.0179, -4.6223, -1.7169], [-6.0095, -5.7819, -3.1599], [-8.0117, -6.943, -0.0017], [-8.0143, -4.6244, -11.4403], [-6.0611, -5.7522, -12.9075], [-10.015, -3.4693, -9.7393], [-10.015, -1.1571, -6.5788], [-8.0052, -2.3089, -8.0224], [-10.015, -3.4693, -4.8654], [-10.015, -1.1633, -1.717], [-8.0127, -2.3133, -3.1584], [-10.015, -3.4693, -0.0026], [-10.015, -1.1591, -11.4403], [-8.0108, -2.3122, -12.8871], [-4.006, -6.9386, -9.6287], [-4.006, -4.6251, -6.573], [-14.0117, -5.7768, -8.0185], [-4.006, -6.9386, -4.8664], [-4.006, -4.615, -1.7143], [-14.0204, -5.7819, -3.1599], [-4.006, -6.9386, -0.1044], [-4.006, -4.5658, -11.4247], [-13.9688, -5.7522, -12.9074], [-6.0126, -3.4717, -9.7312], [-6.0082, -1.156, -6.5745], [-4.006, -2.306, -8.0159], [-6.0092, -3.4688, -4.8665], [-6.0157, -1.1604, -1.7105], [-4.006, -2.3123, -3.154], [-6.0051, -3.4674, -0.0016], [-6.0102, -1.1572, -11.445], [-4.006, -2.3102, -12.8918], [-8.0159, -0.002, -9.7312], [-14.0205, -8.0954, -6.573], [-12.0121, -9.2549, -8.0159], [-8.0117, -0.0005, -4.8665], [-14.0117, -8.1004, -1.7144], [-12.0174, -9.2518, -3.1541], [-8.0083, 0.0023, -0.0017], [-13.9689, -8.1251, -11.4248], [-12.0156, -9.2529, -12.8919], [-1.9994, -3.4717, -9.7313], [-2.0038, -1.156, -6.5745], [-12.0248, -2.309, -8.0224], [-2.0027, -3.4688, -4.8665], [-1.9962, -1.1604, -1.7105], [-12.0172, -2.3133, -3.1584], [-2.0069, -3.4674, -0.0017], [-2.0018, -1.1572, -11.445], [-12.0192, -2.3122, -12.8871], [-4.006, 0.0, -9.7302], [-10.015, -8.096, -6.5745], [-8.0179, -9.2549, -8.0159], [-4.006, 0.0, -4.8674], [-10.015, -8.0872, -1.7105], [-8.0126, -9.2518, -3.1541], [-4.006, -0.0001, 0.0065], [-10.015, -8.0936, -11.445], [-8.0143, -9.2529, -12.8919], [0.0038, -0.002, -9.7312], [-6.0095, -8.0954, -6.573], [-16.0239, -9.2623, -8.0185], [-0.0003, -0.0005, -4.8664], [-6.0183, -8.1004, -1.7143], [-16.024, -9.2521, -3.1599], [-0.0037, 0.0024, -0.0017], [-6.0611, -8.1251, -11.4247], [-16.024, -9.3116, -12.9074], [-12.0163, -4.6248, -9.0216], [-10.015, -5.7814, -5.5837], [-12.0166, -4.625, -4.1588], [-10.015, -5.7791, -0.7111], [-12.0161, -4.6246, -13.8886], [-10.015, -5.7786, -10.4422], [-8.0137, -4.6247, -9.0215], [-6.0096, -5.7818, -5.5789], [-8.0134, -4.6249, -4.1588], [-6.0201, -5.7758, -0.7294], [-8.0139, -4.6247, -13.8886], [-5.9736, -5.8027, -10.4607], [-10.015, -1.1584, -9.0215], [-8.0127, -2.3133, -5.5837], [-10.015, -1.1581, -4.1588], [-8.0147, -2.3145, -0.7111], [-10.015, -1.1586, -13.8886], [-8.0151, -2.3147, -10.4422], [-4.006, -4.613, -9.0035], [-14.0204, -5.7818, -5.579], [-4.006, -4.6251, -4.1539], [-14.0099, -5.7758, -0.7294], [-4.0059, -4.6667, -13.8713], [-14.0563, -5.8026, -10.4607], [-6.0063, -1.1549, -9.0218], [-4.006, -2.3113, -5.5741], [-6.0083, -1.1561, -4.1492], [-4.006, -2.3109, -0.7113], [-6.0059, -1.1547, -13.89], [-4.006, -2.3107, -10.4435], [-14.0098, -8.1015, -9.0035], [-12.0166, -9.2523, -5.5741], [-14.0203, -8.0954, -4.1539], [-12.0163, -9.2525, -0.7114], [-14.0564, -8.0747, -13.8715], [-12.0161, -9.2526, -10.4436], [-2.0057, -1.1549, -9.0217], [-12.0173, -2.3133, -5.5837], [-2.0037, -1.1561, -4.1492], [-12.0153, -2.3144, -0.7111], [-2.0061, -1.1547, -13.89], [-12.0149, -2.3147, -10.4422], [-10.015, -8.0982, -9.0218], [-8.0134, -9.2523, -5.5741], [-10.015, -8.0958, -4.1492], [-8.0137, -9.2525, -0.7114], [-10.015, -8.0986, -13.89], [-8.0139, -9.2525, -10.4435], [-6.0201, -8.1015, -9.0035], [-16.024, -9.2522, -5.5789], [-6.0096, -8.0954, -4.1539], [-16.024, -9.2644, -0.7294], [-5.9737, -8.0746, -13.8714], [-16.024, -9.2107, -10.4607], [2.003, 3.4692, 2.4329]]}}], "run_times": ["r²SCAN relaxation of the crystal, and its stresses in each functional, in our DFT code (5 atoms): 54 s on 16 vCPUs (AMD EPYC).", "r²SCAN relaxation in our DFT code (135 atoms): 12 s on 16 vCPUs (AMD EPYC).", "r²SCAN single point, with a search for lower electronic states, in our DFT code (135 atoms): 483 s on 16 vCPUs (AMD EPYC).", "PBEsol single point, with a search for lower electronic states, in our DFT code, 9 runs (134 to 136 atoms): 16 to 21 s each on one H200.", "RPBE single point, with a search for lower electronic states, in our DFT code, 9 runs (134 to 136 atoms): 15 to 24 s each on one H200.", "r²SCAN vibrations in our DFT code, 8 runs (134 to 136 atoms): 14 to 207 s each on one H200.", "search for forms on a learned potential, 6 runs (134 to 136 atoms): 32 to 255 s each on 16 vCPUs (AMD EPYC, Intel Xeon).", "r²SCAN single points on proposed structures in our DFT code, 6 runs (134 to 136 atoms): 7 to 14 s each on one H200.", "r²SCAN relaxation in our DFT code, 8 runs (134 to 136 atoms): 9 to 15 s each on one H200.", "r²SCAN single point, with a search for lower electronic states, in our DFT code, 8 runs (134 to 136 atoms): 26 to 35 s each on one H200."]}